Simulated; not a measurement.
{"formula": "KScCl4", "space_group": "Pbcn", "property": "effective masses", "method": {"name": "r²SCAN+rVV10 without spin–orbit coupling or phonons, as the bare bands' conductivity masses, averaged over each edge's carriers at 300 K", "program": "The DFT code and BoltzTraP2 26.3.1"}, "notes": ["A carrier's mass is the harmonic mean over directions.", "The distance to the next band is the least at one k-point, among the states within 0.1 eV of the edge.", "A density-of-states mass gives the effective density of states at 300 K, and can lie under the conductivity mass where a band isn't parabolic.", "Values are capped at 50 mₑ. A heavier mass is only rough, and the interpolation's noise can make it far too light.", "The remaining notes are on the crystal's structure and ground state.", "The gap of a halide in r²SCAN+rVV10 is typically 25 to 35% too narrow, by our tests."], "caution": "Some of these results are doubtful; see the notes after them.", "structure": {"cell": {"a": 6.777, "b": 16.416, "c": 6.412}, "sites": [["K", "4c", 0, 0.1748, 0.25], ["Sc", "4c", 0, 0.433, 0.25], ["Cl", "8d", 0.2037, 0.4538, 0.5737], ["Cl", "8d", 0.2278, 0.3317, 0.1285]], "relaxed_in": "r²SCAN+rVV10", "starting_structure": "a guess, made by putting other elements into another crystal's structure, and relaxing or resizing it with learned potentials"}, "values": {"electron_mass_mₑ": 25, "electron_masses_by_direction_mₑ": {"along c": 17, "along a": 26, "along b": 46}, "electron_density_of_states_mass_mₑ": 19, "effective_density_of_conduction_states_at_300_K_per_cm3": 2e+21, "conduction_bottom_at": "Γ", "distance_to_the_next_conduction_band_eV": 0.0, "hole_mass_mₑ": 5.9, "hole_masses_by_direction_mₑ": {"along a": 2.8, "along c": 7.5, "along b": "over 50"}, "hole_density_of_states_mass_mₑ": 6.1, "effective_density_of_valence_states_at_300_K_per_cm3": 3.8e+20, "valence_top_at": "Γ", "distance_to_the_next_valence_band_eV": 0.0}, "ground_state": {"method": "r²SCAN+rVV10", "program": "dft", "energy_above_hull_meV_per_atom": 15, "magnetic_order": "none"}, "notes_on_the_results": {"notes": ["Holes, whose edge lies at Γ: 2.78 mₑ along a, 7.53 along c and 65 along b, with a harmonic mean of 5.91. Their density-of-states mass, with all bands and valleys, is 6.12 mₑ. At the edge's own wavevector, the next band lies 0.03 eV lower. Among the states within 0.1 eV of the edge, that vertical distance falls to zero."], "on_the_method": {"known_error": "We have no test on bands as narrow as its electrons' and holes', whose masses depend strongly on the functional, and whose real carriers often hop as small polarons."}}, "run_times": {"this_property": ["r²SCAN+rVV10 single point with band energies, 5 runs (24 atoms, 18 k-points): from 16 s (bands at 24 k-points) to 59 s (bands at 320 k-points) on 16 vCPUs, summing to 2.8 min.", "BoltzTraP2, band interpolation and Boltzmann transport (24 atoms, 24 bands, 180 irreducible k-points): 6 s on 4 vCPUs (Intel Xeon).", "Together these used 44 vCPU-minutes."]}}